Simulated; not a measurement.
{"series": "Paramagnetic pairs with O on a site of N in bulk hexagonal BN, at the charge +1", "what_changes": "its partner (a small v is a vacancy)", "about": "These values are gathered from the members' own records, and the series may have further members that aren't given here. A pair of members is compared in the methods that have both. The methods disagree on it if two put it in opposite orders, each by more than any stated margin, and it's otherwise too close to tell if one is within that margin. Signs are counted likewise. A percentage is null where the mean size is within the margin. Agreement between methods doesn't show that they're right.", "quantities": [{"quantity": "the principal hyperfine coupling of ¹¹B, for the shell and along the axis where it's largest in HSE06, in MHz", "methods_and_checks": ["These are calculated by DFT in VASP, in HSE06, a dielectric-dependent PBE0, r²SCAN and PBEsol, all at HSE06's static structure, with no spin–orbit coupling. Even in the hybrids, a small isotropic part can be off by tens of per cent or more for that reason, as each record's tests on radicals show. Each cell has one k-point. For the same spin density a coupling goes as 1/S. Against measured couplings, HSE06's median error in size was 7% for nuclei other than transition-metal guests' own, which passed our check, and 39% for those, which missed it: d³ and d⁵ ions were too small, and the d⁷ and d⁸ ions of Co, Ni and Cu too large."], "members": [{"member": "C_N, S = 1/2", "HSE06": -27.3, "DD-PBE0": -27.4, "r²SCAN": -27.3, "PBEsol": -21.2}, {"member": "H_i, S = 1/2", "HSE06": 26.6, "DD-PBE0": 26.6, "r²SCAN": 29.7, "PBEsol": 32.2}, {"member": "Mg_B, S = 1/2", "HSE06": -15.2, "DD-PBE0": -15.4, "r²SCAN": -17.6, "PBEsol": -11.1}, {"member": "O_N, S = 1/2", "HSE06": 604.0, "DD-PBE0": 603.0, "r²SCAN": 639.0, "PBEsol": 552.0}, {"member": "Si_B, S = 1/2", "HSE06": -3.35, "DD-PBE0": -3.34, "r²SCAN": -3.34, "PBEsol": -3.09}], "agreement": {"margin": 1.0, "all methods": {"on_each_member's_sign": {"agree": 5, "disagree": 0}, "on_each_pair's_order": {"agree": 10, "disagree": 0}}, "DD-PBE0 against HSE06": {"on_each_member's_sign": {"agree": 5, "disagree": 0}, "on_each_pair's_order": {"agree": 10, "disagree": 0}, "mean_difference": -0.258, "mean_absolute_difference_as_percent_of_the_mean_size": 0.2, "mean_absolute_difference_in_changes_between_members_as_percent_of_their_mean_size": 0.2}, "r²SCAN against HSE06": {"on_each_member's_sign": {"agree": 5, "disagree": 0}, "on_each_pair's_order": {"agree": 10, "disagree": 0}, "mean_difference": 7.14, "mean_absolute_difference_as_percent_of_the_mean_size": 6.0, "mean_absolute_difference_in_changes_between_members_as_percent_of_their_mean_size": 6.0}, "PBEsol against HSE06": {"on_each_member's_sign": {"agree": 5, "disagree": 0}, "on_each_pair's_order": {"agree": 10, "disagree": 0}, "mean_difference": -7.19, "mean_absolute_difference_as_percent_of_the_mean_size": 10.1, "mean_absolute_difference_in_changes_between_members_as_percent_of_their_mean_size": 9.3}}}, {"quantity": "the principal hyperfine coupling of ¹⁴N, for the shell and along the axis where it's largest in HSE06, in MHz", "methods_and_checks": ["These are calculated by DFT in VASP, in HSE06, a dielectric-dependent PBE0, r²SCAN and PBEsol, all at HSE06's static structure, with no spin–orbit coupling. Even in the hybrids, a small isotropic part can be off by tens of per cent or more for that reason, as each record's tests on radicals show. Each cell has one k-point. For the same spin density a coupling goes as 1/S. Against measured couplings, HSE06's median error in size was 7% for nuclei other than transition-metal guests' own, which passed our check, and 39% for those, which missed it: d³ and d⁵ ions were too small, and the d⁷ and d⁸ ions of Co, Ni and Cu too large."], "members": [{"member": "C_N, S = 1/2", "HSE06": 6.57, "DD-PBE0": 6.5, "r²SCAN": 8.26, "PBEsol": 6.04}, {"member": "H_i, S = 1/2", "HSE06": 39.2, "DD-PBE0": 39.4, "r²SCAN": 44.8, "PBEsol": 32.8}, {"member": "Mg_B, S = 1/2", "HSE06": 85.8, "DD-PBE0": 86.6, "r²SCAN": 89.0, "PBEsol": 68.5}, {"member": "O_N, S = 1/2", "HSE06": 13.6, "DD-PBE0": 13.7, "r²SCAN": 15.5, "PBEsol": 12.8}, {"member": "Si_B, S = 1/2", "HSE06": 27.3, "DD-PBE0": 27.4, "r²SCAN": 30.8, "PBEsol": 25.1}], "agreement": {"margin": 1.0, "all methods": {"on_each_member's_sign": {"agree": 5, "disagree": 0}, "on_each_pair's_order": {"agree": 10, "disagree": 0}}, "DD-PBE0 against HSE06": {"on_each_member's_sign": {"agree": 5, "disagree": 0}, "on_each_pair's_order": {"agree": 10, "disagree": 0}, "mean_difference": 0.226, "mean_absolute_difference_as_percent_of_the_mean_size": 0.7, "mean_absolute_difference_in_changes_between_members_as_percent_of_their_mean_size": 1.0}, "r²SCAN against HSE06": {"on_each_member's_sign": {"agree": 5, "disagree": 0}, "on_each_pair's_order": {"agree": 10, "disagree": 0}, "mean_difference": 3.18, "mean_absolute_difference_as_percent_of_the_mean_size": 9.2, "mean_absolute_difference_in_changes_between_members_as_percent_of_their_mean_size": 5.1}, "PBEsol against HSE06": {"on_each_member's_sign": {"agree": 5, "disagree": 0}, "on_each_pair's_order": {"agree": 10, "disagree": 0}, "mean_difference": -5.45, "mean_absolute_difference_as_percent_of_the_mean_size": 15.8, "mean_absolute_difference_in_changes_between_members_as_percent_of_their_mean_size": 21.3}}}]}